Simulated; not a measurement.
{"property": "segregation of a dopant, solute or vacancy to a planar fault", "host": "RuAl", "host_structure": "B2", "fault": "antiphase boundary on (1 1 2), with a shift of 1/2[1 1 -1]", "guest": "Hf on a site of Al", "series": ["Guests on sites of Al at the antiphase boundary on (1 1 2), with a shift of 1/2[1 1 -1] in B2 RuAl"], "definition": "A segregation energy is that of the cell with the guest at a site, less that with it at the reference, 11.6 Å from the fault's middle. A negative one means that the fault binds the guest. As the clean fault relaxed, its two sides moved 0.5 Å sideways from the ideal structure's.", "method": "r²SCAN, with plane waves and PAW, in a fixed periodic cell of 160 sites, in which the faults lie 24 Å apart and the guest 8.4 Å from its images. The learned potential PET-MAD, which knows no charge, relaxed 15 starts, with the guest or its neighbours pushed off each site. r²SCAN relaxed every atom, from each ideal site, keeping each start's symmetry. The plane waves faded out smoothly about a cutoff of 450 eV, with Gaussian smearing of 0.2 eV, and energies are taken to zero width. It was relaxed on 3×3×1 k-points, and its energy is on 9×7×2. The DFT code's search for lower electronic states ran on each final structure, on the coarser mesh, and included magnetic ones. PBEsol and RPBE repeated the main sites as single points on r²SCAN's structures, at 360 and 360 eV. The structures were scaled by 0.998 for PBEsol and 1.013 for RPBE, which brings the pure host to that functional's own volume. There is no spin–orbit coupling, and no vibration or temperature. Neighbours are listed out to 3.15 Å, or to 1.22 times the nearest one's distance if that is more.", "known_errors": "These segregation energies haven't been checked against measurements. Wider or longer cells, or denser k-meshes, moved the energies of ten substitutional solutes in nonmagnetic elemental metals by 0.005 eV (5%) on average, and at most by 0.02. Larger cells weren't tried in compounds. A search with three times the starts and no symmetry changed one of 13 cases drawn at random, none of them an interstitial, by over 0.01 eV. That was Ni in TiN, by 0.06, which can leave its site in several directions. A metal's expansion is an estimate, corrected by the finer mesh's stress and a guessed stiffness, and can differ by 0.05 Å from its relaxed structure's.", "segregation_energy_on_the_site_nearest_the_fault's_middle_eV": {"r2SCAN": 0.222, "PBEsol": 0.225, "RPBE": 0.271}, "agreement": "The methods agree on the sign. They span 0.049, or 20% of their mean size.", "lowest_site_near_the_fault": {"height_ang": -3.09, "segregation_energy_eV": {"r2SCAN": 0.099, "PBEsol": 0.096, "RPBE": 0.086}}, "sites": [{"height_ang": -0.69, "segregation_energy_eV": {"r2SCAN": 0.222, "PBEsol": 0.225, "RPBE": 0.271}, "r2SCAN": {"without_the_guest": {"neighbours_ang": "1 Ru at 2.486, 2 Ru at 2.511, 1 Ru at 2.580, 1 Ru at 2.591, 2 Al at 2.611, 1 Ru at 2.814, 3 Al at 2.938, 1 Al at 2.968", "bader_charge_e": 1.97}, "neighbours_ang": "2 Ru at 2.584, 2 Ru at 2.604, 1 Ru at 2.666, 2 Al at 2.734, 1 Al at 2.925, 1 Ru at 2.934, 1 Al at 2.987, 2 Al at 3.008", "move_off_the_site_ang": 0.13, "bader_charge_e": 1.41, "segregation_on_the_coarser_mesh_eV": 0.222}}, {"height_ang": -1.89, "segregation_energy_eV": {"r2SCAN": 0.311, "PBEsol": 0.293, "RPBE": 0.317}, "r2SCAN": {"without_the_guest": {"neighbours_ang": "2 Ru at 2.516, 1 Ru at 2.557, 1 Ru at 2.589, 1 Ru at 2.594, 2 Ru at 2.650, 1 Al at 2.876, 1 Ru at 2.903, 2 Al at 2.937, 1 Al at 2.968, 2 Al at 3.023", "bader_charge_e": 2.05}, "neighbours_ang": "2 Ru at 2.588, 1 Ru at 2.619, 1 Ru at 2.637, 1 Ru at 2.654, 2 Ru at 2.684, 1 Al at 2.931, 2 Al at 2.962, 1 Ru at 2.972, 1 Al at 2.974, 2 Al at 3.034", "move_off_the_site_ang": 0.02, "bader_charge_e": 1.55, "segregation_on_the_coarser_mesh_eV": 0.302}}, {"height_ang": -3.09, "segregation_energy_eV": {"r2SCAN": 0.099, "PBEsol": 0.096, "RPBE": 0.086}, "r2SCAN": {"without_the_guest": {"neighbours_ang": "1 Ru at 2.551, 2 Ru at 2.568, 1 Ru at 2.580, 1 Ru at 2.589, 1 Ru at 2.643, 2 Ru at 2.648, 1 Al at 2.940, 1 Al at 2.945, 2 Al at 2.952, 2 Al at 3.023", "bader_charge_e": 2.1}, "neighbours_ang": "1 Ru at 2.619, 2 Ru at 2.631, 2 Ru at 2.647, 2 Ru at 2.716, 1 Ru at 2.729, 1 Al at 2.958, 2 Al at 2.975, 1 Al at 2.983, 2 Al at 3.028", "move_off_the_site_ang": 0.01, "bader_charge_e": 1.61, "segregation_on_the_coarser_mesh_eV": 0.06}}, {"height_ang": -10.35, "segregation_energy_eV": {"r2SCAN": 0.004}, "r2SCAN": {"without_the_guest": {"neighbours_ang": "8 Ru at 2.583, 3 Al at 2.982, 3 Al at 2.985", "bader_charge_e": 2.12}, "neighbours_ang": "2 Ru at 2.650, 4 Ru at 2.658, 2 Ru at 2.667, 5 Al at 2.993, 1 Al at 2.998", "move_off_the_site_ang": 0.0, "bader_charge_e": 1.62, "segregation_on_the_coarser_mesh_eV": -0.006}}, {"height_ang": -11.57, "role": "the reference", "stands_at_eV": 0.0, "r2SCAN": {"without_the_guest": {"neighbours_ang": "8 Ru at 2.583, 5 Al at 2.982, 1 Al at 2.985", "bader_charge_e": 2.12}, "neighbours_ang": "2 Ru at 2.649, 4 Ru at 2.658, 2 Ru at 2.667, 4 Al at 2.993, 2 Al at 2.997", "move_off_the_site_ang": 0.0, "bader_charge_e": 1.62}}], "relaxation_volume_at_the_reference_from_the_cell's_pressure_r2SCAN_ang3": 7.8, "clean_fault_r2SCAN": {"energy_mJ_per_m2": 942, "expansion_along_the_normal_ang": 0.1, "volume_for_each_site_ang3": 13.33}, "perfect_crystal_r2SCAN": {"space_group": "Pm-3m (221)", "unstrained_cell_to_which_the_indices_refer": {"a_ang": 2.983, "b_ang": 2.983, "c_ang": 2.983, "alpha": 90.0, "beta": 90.0, "gamma": 90.0}, "bulk_modulus_at_fixed_shape_and_sites_GPa": 220}, "structures_r2SCAN": {"about": "The atoms are those nearest the guest, in Å from it, with z along the fault's normal.", "cell_ang": [[8.438, 0.0, 0.0], [0.0, 10.334, 0.0], [0.0, -1.344, 24.459]], "at_a_height_of_-0.69_ang": ["Hf 0.000 0.000 0.000", "Ru 2.149 -0.887 -1.128", "Ru -2.149 -0.887 -1.128", "Ru 0.000 0.939 -2.429", "Ru 0.000 -2.603 0.032", "Ru 0.000 2.665 0.069", "Al 2.166 0.633 1.544", "Al -2.166 0.633 1.544", "Al 0.000 -1.095 2.712", "Ru 0.000 1.514 2.513", "Al 0.000 -1.659 -2.484", "Al 2.113 1.737 -1.253", "Al -2.113 1.737 -1.253", "Ru 2.104 -1.957 1.334", "Ru -2.104 -1.957 1.334", "Ru 2.115 3.180 1.370", "Ru -2.115 3.180 1.370", "Al 2.120 0.079 -3.639", "Al -2.120 0.079 -3.639", "Al 4.219 0.047 -0.032", "Al 2.122 -3.452 -1.276", "Al -2.122 -3.452 -1.276", "Al 0.000 3.531 -2.448", "Ru 2.114 -0.282 3.830", "Ru -2.114 -0.282 3.830", "Ru 0.000 -3.658 2.474"], "at_the_reference": ["Hf 0.000 0.000 0.000", "Ru 0.000 2.649 0.003", "Ru 0.000 -2.650 -0.001", "Ru -2.165 0.890 1.259", "Ru -2.165 -0.888 -1.261", "Ru 2.165 0.890 1.259", "Ru 2.165 -0.888 -1.261", "Ru 0.000 -0.884 2.516", "Ru 0.000 0.885 -2.515", "Al -2.117 -1.723 1.223", "Al 2.117 -1.723 1.223", "Al -2.117 1.725 -1.226", "Al 2.117 1.725 -1.226", "Al 0.000 -1.726 -2.449", "Al 0.000 1.727 2.450", "Al 4.219 -0.001 -0.001", "Al 0.000 3.460 -2.451", "Al 0.000 -3.458 2.453", "Al -2.121 -3.462 -1.228", "Al 2.121 -3.462 -1.228", "Al -2.121 3.465 1.224", "Al 2.121 3.465 1.224", "Al -2.122 0.008 3.679", "Al 2.122 0.008 3.679", "Al -2.121 -0.001 -3.683", "Al 2.121 -0.001 -3.683"]}, "run_times": ["r²SCAN relaxation of the perfect crystal, in the DFT code (2 atoms): 15 s on 8 vCPUs (AMD EPYC).", "a search of a boundary's structures on the learned potential PET-MAD (40 atoms): 31 s on 16 vCPUs (Intel Xeon).", "r²SCAN relaxation of a fault, with single points of it and of the perfect crystal, in the DFT code (40 atoms): 887 s on 16 vCPUs (AMD EPYC).", "a search of a guest's sites and forms on the learned potential PET-MAD (160 atoms): 66 s on 16 vCPUs (AMD EPYC).", "r²SCAN runs of the wide cell without a guest, in the DFT code, 2 runs (160 atoms): 252 to 278 s each on 16 vCPUs (AMD EPYC, Intel Xeon).", "r²SCAN relaxation and single point of a guest at one site, in the DFT code, 5 runs (160 atoms): 1,149 to 1,668 s each on 16 vCPUs (AMD EPYC, Intel Xeon).", "PBEsol search for the perfect crystal's volume, in the DFT code (2 atoms): 6 s on 8 vCPUs (AMD EPYC).", "PBEsol single points on r²SCAN's structures, in the DFT code, 4 runs (160 atoms): 558 to 743 s each on 16 vCPUs (AMD EPYC 9755, Intel Xeon).", "RPBE search for the perfect crystal's volume, in the DFT code (2 atoms): 9 s on 8 vCPUs (AMD EPYC).", "RPBE single points on r²SCAN's structures, in the DFT code, 4 runs (160 atoms): 742 to 1,040 s each on 16 vCPUs (AMD EPYC 9755, Intel Xeon 6975P-C, Intel Xeon Platinum 8488C)."]}